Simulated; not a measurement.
{"reaction": "Mo(N(CH3)2)4 + SiH(NH2)3 → MoH(N(CH3)2)3 + Si(NH2)3(N(CH3)2)", "site": "SiH(NH2)3 stands for a hydride on nitride. The surface is silicon nitride.", "what": "Exchange. It breaks Mo–N and Si–H, and makes Mo–H and Si–N.", "about": "In area-selective deposition, unwanted growth often starts at a few sites or flaws of the surface that should stay bare. This is one first reaction at such a site, of a precursor, a fragment of one, an inhibitor, a co-reactant or a by-product. The second reactant is a small molecule that stands for one site of a surface, and its other groups only cap the bonds that would go on into the solid. It's free in the gas, so it lacks the solid's stiffness, crowding and neighbouring sites, and a cap that bends round and binds can set a value or a trend. Each molecule is taken as a monomer, though some dimerise, as many of Al's do. The entropies and rates are those of two free molecules, so they don't give a chance of sticking to a surface. The reaction was listed by rule, so the same pair may react faster in another way, and its molecules may never have been made. A complex may be held by a cap, and needn't be the lowest. Formulas show which atoms were joined at the start, and no multiple bonds.", "method": {"program": "PySCF 2.15.1, in Gaussian basis sets with density fitting. Elements beyond Kr have scalar-relativistic core potentials, and lighter ones no relativity.", "search": "The learned potential OrbMol-v2 searched each molecule's shapes, conformers and spins. It sought the path from random guesses with the bonds half made, and by drawing the free molecules together, and followed each saddle down on both sides. Isomers of one complex are taken to interconvert freely.", "structures": "The lowest few forms of each molecule and the lowest path's saddles were relaxed in ωB97X-D3(BJ), in def2-TZVP with def2-SVP on C and H. So were that path's intermediates, and the reactants' complex and the deepest one where the potential binds them by over 34 kJ/mol, in one whole spin. That functional also gave the harmonic vibrations (by finite differences), the dipoles, the Mayer bond orders and the Hirshfeld charges, whose free atoms are spherical, spin-restricted Hartree–Fock ones.", "energies": "Single points on those structures in def2-TZVPD, with no counterpoise correction. ωB97M-V is the main method, and each molecule has the spin that is lowest in it. Open shells are unrestricted, and so is a singlet saddle, pair's complex or molecule with a partly filled d shell, where ωB97X-D3(BJ) finds that lower. Those states were tested for stability only in that functional, from which the others start. The d⁰ molecules of Cr, Ru and Os were tested too, unless a doubt says otherwise, but are taken as open shells only where all four functionals prefer that by 8 kJ/mol or more, since exact exchange favours it. Other singlet molecules are restricted and untested. r²SCAN has no exact exchange, and usually puts barriers too low. Spin–orbit coupling is left out, but for the levels of free O, OH and halogen atoms, which are from separate first-order PBE0 runs in our DFT code.", "thermal_terms": "Ideal gases at 1 bar, of rigid rotors with unscaled harmonic vibrations, each in one conformer. The entropy of modes under about 100 cm⁻¹ is damped by Grimme's formula. All the methods share these terms."}, "known_errors": ["Against measurements on small molecules, ωB97M-V missed three of our five marks. Its reaction enthalpies are off by 7 kJ/mol on average (8%) in 27 cases with no transition metal, which passed, and by 20 (24%) in 14 with one, which missed. Its 16 rates of abstraction are off threefold on average, which passed. Its 12 other rates are off twentyfold, and their changes between like cases by 106%, which missed. The worst are its only two of transition metals: Ti(NMe2)4 with NH3 is ten million times too slow, for no known reason, and Fe(CO)4 with H2, which changes spin, 20,000 times too fast. Its 20 activation energies are off by 7 kJ/mol (42%), which missed. In that order CCSD(T), which lacks that Ti case, is off by 6%, 16%, elevenfold, eightfold and 21%. Four more cases have no calculated rate. Nearly all the rates are of silanes and germanes, and none is of Mo, W, Ru, Rh or Ir, nor of an exchange between centres, a silylation, an addition to an oxo or a transfer of O.", "In 47 random cases with a rate, most of them small, a separate search from other random starts gave one over ten times higher in 1 (2%), by 300,000 times, and over ten times lower in 2.", "DFT refines only the potential's lowest saddle for a stage, unless that fails. ", "No site's model was checked against a measurement on a surface. So a small difference between two sites may be chance."], "molecules": {"Mo(N(CH3)2)4": {"spin": "singlet", "reacting_bonds": ["Mo–N 1.93 Å, order 0.96"], "charges_e": ["Mo +0.64"], "dipole_D": 0.0, "symmetry_number": 4}, "SiH(NH2)3": {"spin": "singlet", "reacting_bonds": ["Si–H 1.49 Å, order 0.95"], "charges_e": ["Si +0.42"], "dipole_D": 1.11, "symmetry_number": 1}, "MoH(N(CH3)2)3": {"spin": "triplet", "other_spins_over_it_kJ_mol": {"singlet": {"ωB97M-V": 5.2, "PW6B95-D3(BJ)": 2.6, "PBE0-D3(BJ)": 12.9, "r²SCAN-D4": 16.4}}, "reacting_bonds": ["Mo–H 1.69 Å, order 0.92"], "charges_e": ["Mo +0.62"], "dipole_D": 2.11, "symmetry_number": 3}, "Si(NH2)3(N(CH3)2)": {"spin": "singlet", "reacting_bonds": ["Si–N 1.72 Å, order 1.11"], "charges_e": ["Si +0.47"], "dipole_D": 0.53, "symmetry_number": 1}}, "reaction_enthalpy_at_298_K_kJ_mol": {"ωB97M-V": 6.3, "PW6B95-D3(BJ)": 16.4, "PBE0-D3(BJ)": 6.6, "r²SCAN-D4": 3.3, "range": "13.1 kJ/mol, 161% of their mean size", "signs": "agree"}, "of_which_zero_point_kJ_mol": -4.0, "reaction_entropy_at_298_K_J_mol_K": 33.4, "ωB97M-V_reaction_free_energy_at_1_bar_kJ_mol": {"100 °C": -6.1, "200 °C": -9.4, "300 °C": -12.7, "400 °C": -16.0}, "paths": [{"whole_spin": "singlet", "tries": 248, "path": "The lowest found, which DFT didn't confirm whole, so it has no rate. A lower one may exist.", "stages": [{"no_saddle_in_DFT": "The potential has one between the reactants' complex and the products' complex. Its run crashed, or ran out of time or memory."}], "lowest_complexes_found": [{"what": "the products' complex", "enthalpy_over_the_free_reactants_at_298_K_kJ_mol": {"ωB97M-V": -35.7, "PW6B95-D3(BJ)": -28.6, "PBE0-D3(BJ)": -22.5, "r²SCAN-D4": -16.8, "range": "18.9 kJ/mol, 73% of their mean size", "signs": "agree"}, "entropy_at_298_K_J_mol_K": -186.2, "parting": ["Mo–N 3.80 Å, order 0.00", "Si–H 2.88 Å, order 0.04"], "forming": ["Mo–H 1.71 Å, order 0.93", "Si–N 1.71 Å, order 1.17"], "other_bonds_between_the_two": ["Mo–N 2.41 Å, order 0.27"], "charge_on_the_first_reactants_atoms_e": -0.04}]}, {"whole_spin": "triplet", "tries": 296, "path": "The lowest found, which DFT didn't confirm whole, so it has no rate. A lower one may exist.", "stages": [{"no_saddle_in_DFT": "The potential has one between the reactants' complex and the products' complex. Its run crashed, or ran out of time or memory."}]}], "run_times": ["search over shapes, conformers and spins, with the learned potential OrbMol-v2, 2 runs (29 to 37 atoms): 200 to 236 s each on 16 vCPUs (AMD EPYC).", "ωB97X-D3(BJ) relaxations and vibrations, and single points in four functionals, in PySCF, 2 runs (29 to 37 atoms): 5,062 to 9,004 s each on 16 vCPUs (AMD EPYC).", "search over shapes, conformers and spins, with the learned potential OrbMol-v2, 2 runs (11 to 19 atoms): 30 to 67 s each on 4 vCPUs (AMD EPYC).", "ωB97X-D3(BJ) relaxations and vibrations, and single points in four functionals, in PySCF, 2 runs (11 to 19 atoms): 147 to 591 s each on 8 vCPUs (AMD EPYC).", "search for a reaction's path, with the learned potential OrbMol-v2, 2 runs (48 atoms): 3,271 to 10,818 s each on 16 vCPUs (AMD EPYC, Intel Xeon).", "a saddle search in PySCF, with no result as it passed its time limit, 2 runs: 60,004 s each on 32 vCPUs (AMD EPYC).", "a saddle search in PySCF, with no result as it passed its time limit, 2 runs: 60,004 s each on 60 vCPUs (AMD EPYC, Intel Xeon).", "ωB97X-D3(BJ) relaxation of a complex, its vibrations, and single points in four functionals, in PySCF (48 atoms): 25,041 s on 32 vCPUs (Intel Xeon).", "search for a reaction's path, with the learned potential OrbMol-v2, 2 runs (48 atoms): 2,261 to 5,324 s each on 32 vCPUs (AMD EPYC, Intel Xeon)."]}